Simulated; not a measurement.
{"series": "Adsorption of the fluoromethanes on amorphous Al₂O₃ with 7.2 OH per nm²", "what_changes": "the number of F", "about": "These values are gathered from the members' own records, and the series may have further members that aren't given here. A pair of members is compared in the methods that have both. The methods disagree on it if two put it in opposite orders, each by more than any stated margin, and it's otherwise too close to tell if one is within that margin. Signs are counted likewise. A percentage is null where the mean size is within the margin. Agreement between methods doesn't show that they're right.", "quantities": [{"quantity": "adsorption energy, in eV", "methods_and_checks": ["Plane-wave PAW DFT, with one adsorbate in a periodic slab's cell. A learned potential proposed the poses, r²SCAN+rVV10 relaxed the best, and the other functionals took its lowest structure, which they relaxed again on metals and left as it was elsewhere, so another form may be lower in them. Each value is for the lowest structure found in which the adsorbate stays whole, counted from the clean slab and the free adsorbate, and is negative for binding. A member that reacted in every start, or in effect in its lowest structure, is missing. Reactions weren't searched for and no barrier was calculated, so a member with no remark on a lower product may be only metastable too. Members can also differ in their cell, as each one's coverage shows, and unlike surfaces in their slab's thickness and in how fully they're ended."], "members": [{"member": "CH4", "note": "0.9 per nm²; no bond to the surface; counted from a metastable form of the clean slab; its class is unchecked against measurements", "r²SCAN+rVV10": -0.22, "rev-vdW-DF2": -0.19, "RPBE-D3": -0.25, "HSE06-D3": -0.24, "ωB97M-V": -0.23}, {"member": "CH3F", "note": "0.9 per nm²; F bonded to the surface's Al at 2.04 Å; counted from a metastable form of the clean slab; its class is unchecked against measurements", "r²SCAN+rVV10": -0.65, "rev-vdW-DF2": -0.53, "RPBE-D3": -0.45, "HSE06-D3": -0.53, "ωB97M-V": -0.64}, {"member": "CH2F2", "note": "0.9 per nm²; F bonded to the surface's Al at 2.16 Å; counted from a metastable form of the clean slab; its class is unchecked against measurements", "r²SCAN+rVV10": -0.6, "rev-vdW-DF2": -0.47, "RPBE-D3": -0.39, "HSE06-D3": -0.46, "ωB97M-V": -0.58}, {"member": "CHF3", "note": "0.9 per nm²; F partly bonded to the surface's Al at 2.25 Å; counted from a metastable form of the clean slab; its class is unchecked against measurements", "r²SCAN+rVV10": -0.52, "rev-vdW-DF2": -0.4, "RPBE-D3": -0.33, "HSE06-D3": -0.4, "ωB97M-V": -0.51}, {"member": "CF4", "note": "0.9 per nm²; no bond to the surface, with 1 O–H bond of the slab opened, reaching below the outermost atoms; counted from a metastable form of the clean slab; its class is unchecked against measurements", "r²SCAN+rVV10": -0.41, "rev-vdW-DF2": -0.26, "RPBE-D3": -0.2, "HSE06-D3": -0.29, "ωB97M-V": -0.39}], "agreement": {"margin": 0.05, "all methods": {"on_each_member's_sign": {"agree": 5, "disagree": 0}, "on_each_pair's_order": {"agree": 8, "disagree": 0, "too_close_to_tell": 2}}, "rev-vdW-DF2 against r²SCAN+rVV10": {"on_each_member's_sign": {"agree": 5, "disagree": 0}, "on_each_pair's_order": {"agree": 9, "disagree": 0, "too_close_to_tell": 1}, "mean_difference": 0.11, "mean_absolute_difference_as_percent_of_the_mean_size": 22.9, "mean_absolute_difference_in_changes_between_members_as_percent_of_their_mean_size": 23.8}, "RPBE-D3 against r²SCAN+rVV10": {"on_each_member's_sign": {"agree": 5, "disagree": 0}, "on_each_pair's_order": {"agree": 8, "disagree": 0, "too_close_to_tell": 2}, "mean_difference": 0.156, "mean_absolute_difference_as_percent_of_the_mean_size": 35.0, "mean_absolute_difference_in_changes_between_members_as_percent_of_their_mean_size": 47.6}, "HSE06-D3 against r²SCAN+rVV10": {"on_each_member's_sign": {"agree": 5, "disagree": 0}, "on_each_pair's_order": {"agree": 8, "disagree": 0, "too_close_to_tell": 2}, "mean_difference": 0.096, "mean_absolute_difference_as_percent_of_the_mean_size": 21.7, "mean_absolute_difference_in_changes_between_members_as_percent_of_their_mean_size": 30.5}, "ωB97M-V against r²SCAN+rVV10": {"on_each_member's_sign": {"agree": 5, "disagree": 0}, "on_each_pair's_order": {"agree": 9, "disagree": 0, "too_close_to_tell": 1}, "mean_difference": 0.01, "mean_absolute_difference_as_percent_of_the_mean_size": 2.9, "mean_absolute_difference_in_changes_between_members_as_percent_of_their_mean_size": 6.7}}}]}